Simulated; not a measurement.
{"formula": "Ta2SiTe4", "space_group": "P2_1/c", "property": "orbital make-up of the electronic states", "method": {"name": "r²SCAN+rVV10, with Löwdin's projections of the states", "program": "our DFT code", "known_error": "In our tests on 61 crystals, our DFT code and VASP agreed within 0.05 eV on a centre and 1 point on a share nine times in ten, but another choice of orbitals often changes a share by 10 to 60% of itself, and typically moves a centre by 0.1 eV, or by 0.3 for an early metal's d and 0.7 for a metal's p."}, "notes": ["Our DFT code projects the states on free atoms' orbitals, made orthogonal by Löwdin's method, and our own script averages over energy, so counts and shares are approximate.", "A shell's centre is the mean energy of the middle 80% of its filled states, over all its element's atoms, and its marks are the means around their 10% and 90% points. Its count includes its share of the bonds, so a formally empty shell has one too.", "Energies are from the valence-band top, and states are counted down to −17 eV. A shell may have gaps between its marks, so its centre is a mean and needn't be a level. Weight in a distant band can pull a mark far out, and the centre too.", "The shares of the highest filled and the lowest empty state are means over any states that are degenerate with them. Those within 0.3 eV can differ, since a flatter band nearby can outweigh that state.", "The rest of the states lies in shells that aren't named, such as most elements' outer s, or in no orbital, as between the atoms. Most metals' empty p shells aren't projected on, so their neighbours' counts and shares take in part of that weight.", "These states are calculated without spin–orbit coupling, which would split Ta 5d and Te 5p."], "caution": "The crystal's structure or ground state is in some doubt; see the notes after the results.", "values": {"filled_shells": {"Ta 5d": {"electrons_per_atom": 4.2, "centre_eV": -2.9, "lower_mark_eV": null, "upper_mark_eV": -0.9}, "Si 3p": {"electrons_per_atom": 2.7, "centre_eV": null, "lower_mark_eV": null, "upper_mark_eV": -2.1}, "Te 5s": {"electrons_per_atom": 1.8, "centre_eV": -11.75, "lower_mark_eV": -13.3, "upper_mark_eV": -6.1}, "Te 5p": {"electrons_per_atom": 4.1, "centre_eV": -3.57, "lower_mark_eV": -6.3, "upper_mark_eV": -1.7}}, "shares_within_0.3_eV_of_the_valence_band_top_percent": {"Ta 5d": 74, "Te 5p": 17, "Te 5s": 4, "Si 3p": 2, "the rest": 3}, "shares_within_0.3_eV_of_the_conduction_band_bottom_percent": {"Ta 5d": 49, "Te 5p": 32, "Si 3p": 6, "Te 5s": 1, "the rest": 11}, "shares_of_the_highest_filled_state_percent": {"Ta 5d": 79, "Te 5p": 10, "Te 5s": 4, "the rest": 6}, "shares_of_the_lowest_empty_state_percent": {"Ta 5d": 51, "Te 5p": 29, "Si 3p": 7, "Te 5s": 2, "the rest": 11}}, "structure": {"cell": {"a": 6.342, "b": 7.87, "c": 15.09, "beta": 106.91}, "sites": [["Ta", "4e", 0.1463, 0.036, 0.2498], ["Ta", "4e", 0.3539, 0.7133, 0.2501], ["Si", "4e", 0.25, 0.1254, 0.7503], ["Te", "4e", 0.0644, 0.2364, 0.8808], ["Te", "4e", 0.116, 0.7347, 0.8806], ["Te", "4e", 0.3841, 0.5156, 0.6191], ["Te", "4e", 0.4349, 0.0152, 0.6195]], "relaxed_in": "r²SCAN+rVV10", "starting_structure": "a guess, made by putting other elements into another crystal's structure, and relaxing or resizing it with learned potentials"}, "ground_state": {"method": "r²SCAN+rVV10", "program": "our DFT code", "energy_above_hull_meV_per_atom": 0, "magnetic_order": "none"}, "notes_on_the_results": {"notes": ["Part of Si 3p lies far down, among the s bands, which pull its lower mark down to −11.8 eV, and can pull its centre too, which comes out at −4.96 eV, so neither is given as a value.", "Part of Ta 5d lies far down, among the s bands, which pull its lower mark down to −7.8 eV, so that isn't given as a value.", "The remaining notes are on the crystal's structure and ground state.", "The ground state's band edges weren't searched for again with spin–orbit coupling, so its gap with that may be too wide.", "In r²SCAN+rVV10, a gap as narrow as this crystal's is often half the real one, or less."]}, "run_times": {"this_property": ["Our DFT code, r²SCAN+rVV10 single point with density of states (28 atoms, 60 k-points, 252-point k-mesh for the density of states): 2.5 min on 16 vCPUs (AMD EPYC)."]}}